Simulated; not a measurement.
{"formula": "LaCm4N5", "space_group": "I4", "property": "magnetic ground state among collinear orders", "method": {"name": "r²SCAN", "program": "dft", "known_error": "On compounds of Ce, Yb and the actinides in our tests, it told rightly whether a magnet has a net moment or is an antiferromagnet in 29 of 41, and gave moments to 30 of 43 that have no magnetic order."}, "notes": ["The moments are spins alone, and a site's is that within a sphere whose radius is about 0.4 of its atom's shortest bond.", "A label such as N1 counts that element's sites, in the structure's order.", "The values with spin–orbit coupling rest on a further run, with no atom moved and the spins started along c. All the others leave it out.", "The polarisation is averaged over about 0.1 eV.", "Nearly all the compounds of Cm from which the hull is built are copies of like elements' compounds, so a missing competing phase is likelier than usual.", "r²SCAN can choose the wrong magnetic order in a metal."], "caution": "Some of these results are doubtful; see the notes after them.", "values": {"magnetic_order": "ferromagnetic", "kind_of_order_is_decided_in_this_method": true, "net_moment_μB_per_formula_unit": 28.0, "magnetisation_T": 1.97, "site_moments_μB": {"La": 0.06, "Cm": 6.41, "N1": -0.1, "N2": -0.13}, "spin_polarisation_at_fermi_level_percent": 87, "with_spin_orbit": {"sizes_of_spin_moments_μB": {"Cm": 6.21}, "net_spin_moment_μB_per_formula_unit": 27.29}, "without_it_on_the_same_k_points": {"sizes_of_spin_moments_μB": {"Cm": 6.41}, "net_spin_moment_μB_per_formula_unit": 28.0}, "list_of_orders": [{"order": "parallel spins", "energy_meV_per_magnetic_atom": 0}, {"order": "spins opposed in none of the Cm–Cm pairs at 3.56 Å, half at 3.59 Å, none at 3.61 Å, 2/3 at 5.07 Å and none at 5.17 Å", "energy_meV_per_magnetic_atom": 8.3}, {"order": "spins opposed in none of the Cm–Cm pairs at 3.56 Å, none at 3.59 Å, half at 3.61 Å, none at 5.07 Å and all at 5.17 Å", "energy_meV_per_magnetic_atom": 10.1}, {"order": "spins opposed in none of the Cm–Cm pairs at 3.56 Å, none at 3.59 Å, all at 3.61 Å, none at 5.07 Å and none at 5.17 Å", "energy_meV_per_magnetic_atom": 11.2}, {"order": "spins opposed in half of the Cm–Cm pairs at 3.56 Å, half at 3.59 Å, half at 3.61 Å, all at 5.07 Å and all at 5.17 Å", "energy_meV_per_magnetic_atom": 27}]}, "structure": {"cell": {"a": 8.007, "c": 5.173}, "sites": [["La", "2a", 0, 0, 0], ["Cm", "8c", 0.0991, 0.3012, 0.4973], ["N", "2a", 0, 0, 0.5111], ["N", "8c", 0.1025, 0.3075, 0.0333]], "relaxed_in": "r²SCAN", "starting_structure": "a guess, made by putting other elements into another crystal's structure, with its cell estimated from like compounds, by learned potentials and a fit to DFT's volumes"}, "ground_state": {"method": "r²SCAN", "program": "dft", "energy_above_hull_meV_per_atom": 17}, "notes_on_the_results": {"notes": ["By their coarse meshes of k-points, the list's energies can be several meV off.", "The pairs that N bridges at over 140° are Cm–N–Cm at 5.07 Å (171 to 177°) and 5.17 Å (177°).", "This is the lowest state found from 11 collinear starts. The list's distances and energies, per Cm, are from rougher runs with fewer k-points, on the structure relaxed from parallel spins. With the two compared states relaxed and with the full k-points, the best other state lies 7.7 meV per Cm higher. The list leaves out further states, from +13.1 up.", "The minority spin has a gap of 1.10 eV, with the Fermi level within 0.05 eV of its upper edge.", "The ground state's bands, in r²SCAN, touch or overlap only slightly, and that functional can close a real gap."]}}